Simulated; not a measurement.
{"property": "how strain changes a point defect's energies", "host": "polar Hf0.5Zr0.5O2 with its cations ordered", "formula": "HfZrO4", "defect": "Ta on a site of Hf paired with a vacancy of O", "symbol": "Ta_Hf–v_O", "method": "Plane-wave PAW DFT, in a supercell of 144 sites with one k-point away from Γ, Gaussian smearing of 0.01 eV and no symmetry, at 0 K and without vibrations, dispersion or spin–orbit coupling. Each charge starts from its own lowest site, structure and spin, which a search of many sites, rebonded shapes and random moves had found in r²SCAN and HSE06, without strain and with an older build. HSE06 relaxed the atoms to 0.005 eV/Å without strain, and to 0.01 at each strain of the series. DD-r²SCAN and r²SCAN each moved the atoms again, without strain. Each method has its own lattice and elastic constants, and its cutoff's middle is 510 eV in HSE06, 570 eV in DD-r²SCAN and 570 eV in r²SCAN. DD-r²SCAN is a dielectric-dependent global hybrid on r²SCAN, whose 20.5% of exact exchange is the inverse of r²SCAN's optical permittivity. Each relaxed cell was searched for lower electronic states, with an open shell's net spin held. A strained one starts from the unstrained structure and magnetic order, so another form may come lower under strain. Dipoles come from the stress less the perfect supercell's, averaged over the defect's own symmetry. Charged formation energies have Kumagai and Oba's correction, with r²SCAN's static permittivity and its slope in the strain. Their dipoles take the band edge's own slope, in place of the program's estimated offset.", "known_error": "Against measurements, and as a share of their mean size, HSE06 missed the volumes of 12 dopants in Si, Ge, GaAs and diamond by 20% on average, the pressure shifts of 16 levels in Si, Ge, GaAs and InP by 19%, and the traceless dipoles of 6 defects in Si and diamond by 26%, with every clear sign right. Most of those levels' shifts are largely the band's own. No other host was checked, and so no oxide or nitride.", "definitions": "Strain and stress are positive in tension. The conventional cell's a lies along x and its b in the plane of x and y, and tensors are listed as xx, yy, zz, yz, xz and xy. The elastic dipole is minus the formation energy's slope in the strain, with the atoms' chemical potentials fixed. The relaxation volume is that energy's slope in the pressure, where 1 Å³ is 6.24 meV/GPa. It's the crystal's change of volume at a fixed number of sites. An atom's listed neighbours are only its nearest, and may leave out bonds that are over about a tenth longer. So these volumes and the series leave out the new site that a vacancy's atom may take elsewhere, which its formation volume and enthalpy would include. A charged defect's values depend on where its electrons go, and have the Fermi level tied to the valence band's top unless they name the conduction band. Where a strain splits either edge, dipoles and slopes take its mean, while the series takes the highest valence state and the lowest conduction one. Under biaxial strain the crystal is a film on the named plane with a free face, and under uniaxial stress a bar along the named direction with free sides, both by linear elasticity. The values hold only for the printed form and its copies under the host's symmetry. Any form on an unlike site or along an unlike bond wasn't strained, though it can lie close in energy and have slopes of the other sign.", "notes": ["By the search it can also take the charge -5, -3, -2 and -1, at which it wasn't strained.", "All the methods share a supercell and k-point that needn't have the host's symmetry. Where an unpaired electron has nearly equal orbitals to choose from, that can pick one or turn the dipole."], "host_crystal": {"space_group": "Pc", "a_b_c_Å": {"HSE06": [5.256, 5.046, 5.072], "DD-r²SCAN": [5.242, 5.034, 5.059], "r²SCAN": [5.265, 5.051, 5.078]}, "β_in_HSE06_degrees": 90.2, "volume_per_atom_Å3": {"HSE06": 11.21, "DD-r²SCAN": 11.13, "r²SCAN": 11.25}, "bulk_modulus_GPa": {"HSE06": 215, "DD-r²SCAN": 227, "r²SCAN": 214}, "elastic_constants_in_HSE06_GPa": {"C11": 370, "C12": 141, "C13": 105, "C22": 415, "C23": 132, "C25": 3, "C33": 406, "C35": 3, "C44": 95, "C46": -2, "C55": 88, "C66": 130}, "band_gap_eV": {"HSE06": 5.63, "DD-r²SCAN": 6.36, "r²SCAN": 4.47}, "gap_under_pressure_meV_per_GPa": {"HSE06": 10.9, "DD-r²SCAN": 13.5, "r²SCAN": 13.0}, "dipole_to_add_per_unit_charge_for_the_conduction_band_in_HSE06_eV": [-0.3, 3.6, 4.3, 0.0, 0.6, 0.0]}, "states": [{"charge": 3, "net_spin_μB": 0, "structure_in_HSE06": {"point_group_within_0.1_Å": "1", "in_words": "One Ta has 5 O at 1.89 to 2.01 Å and 1 O at 2.16 Å, and lies 0.22 Å from a site of Hf, which in the perfect crystal has 7 neighbours at a mean 2.15 Å. A site of O, which in the perfect crystal has 4 neighbours at a mean 2.19 Å, is empty, with 2 Zr at 2.28 to 2.36 Å, 1 Ta at 2.46 Å and 1 Hf at 2.47 Å from its middle. The host's other largest moves are O by 0.44 Å, O by 0.37 Å and Hf by 0.34 Å.", "nearest_atoms_Å": ["Ta 0.84 0.56 0.69", "O -0.18 1.88 -0.20", "O 1.41 -0.69 -0.69", "O 1.28 1.44 2.38", "O -0.61 -0.58 1.46", "O 2.48 1.45 -0.07", "O 2.03 -0.86 1.81", "Zr -2.33 0.53 -2.03", "Zr 0.46 -2.07 -1.97", "Hf -2.08 -2.14 0.76"]}, "Bader_charges_and_volumes_in_HSE06": "Ta +3.09 e and 9.1 Å³; the perfect host's Hf +2.78 e and 9.7 Å³; the perfect host's O -1.38 e and 11.9 Å³; the perfect host's Zr +2.74 e and 9.8 Å³", "elastic_dipole_eV": {"HSE06": [6.1, -1.2, -4.9, 4.7, 5.4, 0.1], "DD-r²SCAN": [5.6, -1.5, -5.7, 4.7, 5.2, 0.4], "r²SCAN": [6.0, -1.0, -5.7, 4.2, 4.8, 0.5]}, "relaxation_volume_Å3": {"HSE06": 0.1, "DD-r²SCAN": -0.4, "r²SCAN": -0.1}, "relaxation_volume_with_the_Fermi_level_at_the_conduction_band_Å3": {"HSE06": 5.4, "DD-r²SCAN": 6.1, "r²SCAN": 6.1}, "slopes_of_the_formation_energy": {"meV_per_%_of_biaxial_strain": {"(0 0 1)": {"HSE06": -77, "DD-r²SCAN": -75, "r²SCAN": -85}}, "meV_per_%_of_strain_under_uniaxial_stress": {"[1 0 0]": {"HSE06": -73, "DD-r²SCAN": -71, "r²SCAN": -74}}}}, {"charge": 1, "net_spin_μB": 0, "structure_in_HSE06": {"point_group_within_0.1_Å": "1", "in_words": "One Ta has 6 O at 1.93 to 2.17 Å, and lies on a site of Hf, which in the perfect crystal has 7 neighbours at a mean 2.15 Å. A site of O, which in the perfect crystal has 4 neighbours at a mean 2.19 Å, is empty, with 2 Zr at 2.09 to 2.24 Å, 1 Ta at 2.11 Å and 1 Hf at 2.35 Å from its middle.", "nearest_atoms_Å": ["Ta -0.55 0.68 0.60", "O -1.37 2.30 -0.05", "O 1.17 1.62 -0.01", "O -1.84 -0.28 1.88", "Zr -0.81 -1.66 -1.86", "O -2.02 -0.26 -0.58", "O 0.00 1.66 2.40", "O 0.72 -0.65 1.77", "Zr 1.78 0.72 -1.84", "Hf 2.17 -1.73 0.71"]}, "Bader_charges_and_volumes_in_HSE06": "Ta +2.33 e and 14.0 Å³", "elastic_dipole_eV": {"HSE06": [-3.6, -8.2, -10.0, -1.1, 1.4, -1.7], "DD-r²SCAN": [-3.7, -8.3, -10.3, -1.2, 1.5, -1.7], "r²SCAN": [-3.5, -7.6, -9.9, -1.2, 1.3, -1.7]}, "relaxation_volume_Å3": {"HSE06": -5.3, "DD-r²SCAN": -5.2, "r²SCAN": -5.2}, "relaxation_volume_with_the_Fermi_level_at_the_conduction_band_Å3": {"HSE06": -3.5, "DD-r²SCAN": -3.0, "r²SCAN": -3.1}, "slopes_of_the_formation_energy": {"meV_per_%_of_biaxial_strain": {"(0 0 1)": {"HSE06": 59, "DD-r²SCAN": 58, "r²SCAN": 52}}, "meV_per_%_of_strain_under_uniaxial_stress": {"[1 0 0]": {"HSE06": -5, "DD-r²SCAN": -6, "r²SCAN": -6}}}}, {"charge": 0, "net_spin_μB": 1, "structure_in_HSE06": {"point_group_within_0.04_Å": "1", "in_words": "One Ta has 6 O at 2.03 to 2.18 Å, and lies on a site of Hf, which in the perfect crystal has 7 neighbours at a mean 2.15 Å. A site of O, which in the perfect crystal has 4 neighbours at a mean 2.19 Å, is empty, with 1 Ta at 2.03 Å, 1 Zr at 2.05 Å, 1 Zr at 2.21 Å and 1 Hf at 2.30 Å from its middle. The largest moments, in μB, are 0.60 on Ta.", "nearest_atoms_Å": ["Ta -0.51 0.65 0.58", "O -1.44 2.33 -0.08", "O 1.18 1.65 0.02", "Zr -0.83 -1.60 -1.82", "O -1.90 -0.27 1.89", "O 0.70 -0.62 1.84", "O -2.09 -0.27 -0.58", "O -0.01 1.71 2.42", "Zr 1.71 0.74 -1.81", "Hf 2.11 -1.68 0.70"]}, "Bader_charges_and_volumes_in_HSE06": "Ta +1.97 e and 15.2 Å³", "elastic_dipole_eV": {"HSE06": [-4.4, -4.4, -6.6, -1.1, 1.4, -0.2], "DD-r²SCAN": [-4.1, -4.1, -6.4, -1.2, 1.6, -0.1], "r²SCAN": [-4.5, -4.2, -6.4, -1.3, 1.3, -0.3]}, "relaxation_volume_Å3": {"HSE06": -3.9, "DD-r²SCAN": -3.5, "r²SCAN": -3.8}, "slopes_of_the_formation_energy": {"meV_per_%_of_biaxial_strain": {"(0 0 1)": {"HSE06": 50, "DD-r²SCAN": 44, "r²SCAN": 48}}, "meV_per_%_of_strain_under_uniaxial_stress": {"[1 0 0]": {"HSE06": 20, "DD-r²SCAN": 17, "r²SCAN": 21}}}}], "levels": [{"transition": "(+3/+1)", "notes": ["These charges' lowest forms are different centres, on unlike sites, along unlike axes or with their parts exchanged. So this level and its shifts hold only if the defect can move from one to the other."], "above_the_valence_band_eV": {"HSE06": 3.55, "DD-r²SCAN": 3.9, "r²SCAN": 2.76}, "growth_of_its_distance_from_the_valence_band_meV_per_GPa": {"HSE06": -17, "DD-r²SCAN": -15, "r²SCAN": -16}, "growth_of_its_distance_from_the_conduction_band_meV_per_GPa": {"HSE06": 28, "DD-r²SCAN": 29, "r²SCAN": 29}}, {"transition": "(+1/0)", "above_the_valence_band_eV": {"HSE06": 4.54, "DD-r²SCAN": 4.91, "r²SCAN": 3.74}, "growth_of_its_distance_from_the_valence_band_meV_per_GPa": {"HSE06": 9, "DD-r²SCAN": 11, "r²SCAN": 9}, "growth_of_its_distance_from_the_conduction_band_meV_per_GPa": {"HSE06": 2, "DD-r²SCAN": 3, "r²SCAN": 5}}], "agreement_of_the_methods": "Each of the defect's volumes and slopes has 3 methods. Of the 13 that aren't close to zero, they agree on every sign, and their range is a median 12% of the largest size. They agree on the order of the charges' volumes.", "series_in_HSE06": {"hydrostatic_pressure": {"volume_change_%": [-1.5, 0.0, 1.5], "pressure_GPa": [3.38, 0.0, -3.06], "band_gap_eV": [5.668, 5.627, 5.598], "charge_+3": {"change_in_formation_energy_meV": [-4, 0, -20], "the_same_at_the_conduction_band_meV": [120, 0, -106], "mean_distance_from_Ta_to_its_5_nearest_O_Å": [1.956, 1.96, 1.964], "mean_distance_from_an_empty_site_of_O_to_its_neighbours_Å": [2.379, 2.394, 2.408]}, "charge_+1": {"change_in_formation_energy_meV": [-112, 0, 96], "the_same_at_the_conduction_band_meV": [-71, 0, 67], "mean_distance_from_Ta_to_its_5_nearest_O_Å": [2.045, 2.054, 2.062], "mean_distance_from_an_empty_site_of_O_to_its_neighbours_Å": [2.18, 2.196, 2.212]}, "charge_0": {"change_in_formation_energy_meV": [-82, 0, 74], "mean_distance_from_Ta_to_its_6_nearest_O_Å": [2.105, 2.117, 2.128], "mean_distance_from_an_empty_site_of_O_to_its_neighbours_Å": [2.132, 2.147, 2.161]}, "(+3/+1)_between_different_centres_above_the_valence_band_eV": [3.497, 3.552, 3.609], "(+1/0)_above_the_valence_band_eV": [4.568, 4.537, 4.515]}, "biaxial_strain_on_(0 0 1)": {"strain_%": [-2.0, -1.0, 0.0, 1.0, 2.0], "stress_GPa": [-10.21, -4.89, 0.0, 4.36, 8.01], "volume_change_per_unit_strain": 1.42, "band_gap_eV": [5.648, 5.638, 5.627, 5.625, 5.643], "rise_of_the_valence_top_beyond_its_mean_slope_meV": [0, -1, 0, -4, -19], "charge_+3": {"change_in_formation_energy_meV": [112, 64, 0, -95, -225], "the_same_at_the_conduction_band_meV": [176, 98, 0, -100, -176], "mean_distance_from_Ta_to_its_5_nearest_O_Å": [1.954, 1.957, 1.96, 1.963, 1.965], "mean_distance_from_an_empty_site_of_O_to_its_neighbours_Å": [2.379, 2.387, 2.394, 2.402, 2.412]}, "charge_+1": {"change_in_formation_energy_meV": [-154, -68, 0, 45, 60], "the_same_at_the_conduction_band_meV": [-132, -57, 0, 43, 76], "mean_distance_from_Ta_to_its_5_nearest_O_Å": [2.037, 2.045, 2.054, 2.062, 2.07], "mean_distance_from_an_empty_site_of_O_to_its_neighbours_Å": [2.163, 2.18, 2.196, 2.213, 2.228]}, "charge_0": {"change_in_formation_energy_meV": [-140, -60, 0, 40, 60], "mean_distance_from_Ta_to_its_6_nearest_O_Å": [2.095, 2.106, 2.117, 2.128, 2.138], "mean_distance_from_an_empty_site_of_O_to_its_neighbours_Å": [2.116, 2.131, 2.147, 2.161, 2.174]}, "(+3/+1)_between_different_centres_above_the_valence_band_eV": [3.419, 3.486, 3.552, 3.621, 3.694], "(+1/0)_above_the_valence_band_eV": [4.551, 4.546, 4.537, 4.533, 4.538]}, "uniaxial_stress_along_[1 0 0]": {"strain_%": [-1.0, 0.0, 1.0], "stress_GPa": [-3.24, 0.0, 2.98], "volume_change_per_unit_strain": 0.55, "band_gap_eV": [5.607, 5.627, 5.648], "charge_+3": {"change_in_formation_energy_meV": [60, 0, -78], "the_same_at_the_conduction_band_meV": [1, 0, -14], "mean_distance_from_Ta_to_its_5_nearest_O_Å": [1.96, 1.96, 1.96], "mean_distance_from_an_empty_site_of_O_to_its_neighbours_Å": [2.395, 2.394, 2.394]}, "charge_+1": {"change_in_formation_energy_meV": [1, 0, -9], "the_same_at_the_conduction_band_meV": [-19, 0, 12], "mean_distance_from_Ta_to_its_5_nearest_O_Å": [2.05, 2.054, 2.058], "mean_distance_from_an_empty_site_of_O_to_its_neighbours_Å": [2.189, 2.196, 2.203]}, "charge_0": {"change_in_formation_energy_meV": [-25, 0, 16], "mean_distance_from_Ta_to_its_6_nearest_O_Å": [2.112, 2.117, 2.122], "mean_distance_from_an_empty_site_of_O_to_its_neighbours_Å": [2.139, 2.147, 2.154]}, "(+3/+1)_between_different_centres_above_the_valence_band_eV": [3.522, 3.552, 3.586], "(+1/0)_above_the_valence_band_eV": [4.512, 4.537, 4.563]}}, "run_times": ["HSE06 relaxation and search for lower states of the perfect supercell, in the DFT code (144 atoms): 38 s on one H100.", "HSE06 relaxation and search for lower states, in the DFT code, 3 runs (143 atoms): 40 to 61 s each on one H100.", "HSE06 relaxations and searches for lower states under strain of the perfect supercell, in the DFT code, 2 runs (144 atoms): 71 to 140 s each on one H200.", "HSE06 relaxations and searches for lower states under strain of the perfect supercell, in the DFT code (144 atoms): 72 s on one H100.", "HSE06 relaxations and searches for lower states under strain, in the DFT code, 3 runs (143 atoms): 260 to 307 s each on one H100.", "DD-r²SCAN relaxation and search for lower states of the perfect supercell, in the DFT code (144 atoms): 51 s on one H100.", "DD-r²SCAN relaxation and search for lower states, in the DFT code, 3 runs (143 atoms): 49 to 65 s each on one H100.", "r²SCAN relaxation and search for lower states of the perfect supercell, in the DFT code (144 atoms): 185 s on 8 vCPUs (AMD EPYC).", "r²SCAN relaxation and search for lower states, in the DFT code, 3 runs (143 atoms): 367 to 619 s each on 8 vCPUs (AMD EPYC 9755)."]}